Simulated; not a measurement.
{"formula": "Na2Cm(CO3)(PO4)", "space_group": "P2_1/m", "property": "magnetic ordering temperature, exchange couplings and magnons", "method": {"name": "r²SCAN fit to collinear orders' energies, with a classical Monte Carlo", "program": "The DFT code and UppASD 6.0.2", "known_error": "Our tests had too few crystals with such spins to give its error."}, "notes": ["These values belong to the calculated collinear order, which may well not be the real one, and another order would have others.", "The couplings are from the energies of collinear orders, with the relaxed crystal held. 16 runs were made, in cells of up to 48 atoms. The k-meshes have 16 to 36 points.", "The Curie–Weiss temperature is much rougher than an ordering temperature, and can have the wrong sign where couplings compete.", "With the same couplings, quantum spins S would have mean-field and Curie–Weiss temperatures (S + 1)/S times as large as these classical ones.", "The remaining notes are on the crystal's structure and ground state.", "Nearly all the compounds of Cm from which the hull is built are copies of like elements' compounds, so a missing competing phase is likelier than usual.", "The gap in r²SCAN is typically 20 to 30% too narrow, by our tests.", "With spin–orbit coupling a gap in r²SCAN is usually too narrow, so it needn't be nearer the real one than the gap without.", "r²SCAN can choose the wrong magnetic order, or give one to a crystal that really has none."], "structure": {"cell": {"a": 5.113, "b": 7.017, "c": 9.412, "beta": 89.44}, "sites": [["Na", "4f", 0.2513, 0.0102, 0.2007], ["Cm", "2e", 0.2201, 0.25, 0.6053], ["C", "2e", 0.2404, 0.25, 0.9064], ["P", "2e", 0.7157, 0.25, 0.4044], ["O", "2e", 0.0165, 0.25, 0.8429], ["O", "2e", 0.2645, 0.25, 0.0385], ["O", "2e", 0.4239, 0.25, 0.3658], ["O", "2e", 0.4447, 0.25, 0.8204], ["O", "2e", 0.7233, 0.25, 0.5705], ["O", "4f", 0.1401, 0.5719, 0.6495]], "relaxed_in": "r²SCAN", "starting_structure": "a guess, made by putting other elements into another crystal's structure, with its cell estimated from like compounds, by learned potentials and a fit to DFT's volumes"}, "values": {"neel_temperature_K": null}, "ground_state": {"method": "r²SCAN", "program": "dft", "energy_above_hull_meV_per_atom": 47, "magnetic_order": "antiferromagnetic"}, "notes_on_the_results": {"notes": ["Because of the f moments of Cm, none of the figures below is given as a value.", "They are fitted to E = −Σ J e·e over pairs of unit vectors, so a positive J favours parallel spins. There are 7 couplings, out to 8.7 Å, which take in those of longer bonds. Of the couplings, 1 is too small to tell from none, and taken as none. The fit has no separate term for one bond within that reach, at 8.41 Å, so its coupling is either missing or taken in by others. The fit misses the energies by 0.00 meV per spin, where those energies span 0.55 meV per spin. The spins are Cm 7.0 μB, by the orders' net moments. Spin–orbit coupling is left out, and the functional describes the f moments of Cm badly, so what follows may be far from the truth.", "The chief couplings in meV, each with the first atom's number of such neighbours and how their spins lie: Cm–Cm −0.11 (2 at 4.62 Å, opposed), −0.17 (2 at 4.93 Å, opposed), −0.05 (2 at 5.11 Å, parallel), −0.05 (2 at 7.02 Å, parallel), 0.00 (2 at 8.50 Å, opposed), 0.00 (4 at 8.68 Å, parallel).", "All of one atom's couplings add up to: Cm +0.34 meV. In such a sum each counts as positive where it favours this order. In the model, parallel spins lie 0.55 meV per spin above this order, with the structure held.", "Cooled in UppASD, the model ends in another collinear order, under 0.01 meV per spin below this order. That gain is 0.3% of the cooled state's energy. In that state the Cm–Cm pairs at 8.50 Å that are opposed in this order have a mean cosine of +1.00.", "In a classical Monte Carlo (UppASD) the cooled state orders at 0.31 K, against 1.3 K in mean field. That state isn't the collinear order that was calculated, but is nearly level with it and has no net moment either. In one direction its order has next to no stiffness, since its layers or chains are hardly coupled or since couplings cancel, and a lone layer or chain of such spins never quite orders. So the Monte Carlo's figure is only an estimate: the temperature at which the order spreads across the finite sample that was simulated, or across one of its layers. Whether and where the real crystal orders would depend on its anisotropy and on quantum fluctuations, which are left out. Couplings that oppose this order cancel 39% of those that favour it. The Monte Carlo's figure is sensitive to errors in that share. The Curie–Weiss temperature is −2.9 K for these classical spins."]}, "run_times": {"this_property": ["r²SCAN single point, 16 runs (spin-polarised): from 12 s (24 atoms, 36 k-points) to 71 s (48 atoms, 16 k-points) on 16 vCPUs, summing to 12 min.", "UppASD, classical Heisenberg Monte Carlo temperature scan with the model's ground state (2 spins and 14 couplings per cell, supercells of some thousands of spins): 28 s on 16 vCPUs (Intel Xeon).", "Together these used 3.2 vCPU-hours."]}}